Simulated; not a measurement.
{"formula": "Gd5O4(TeO3)2I3", "space_group": "C2/m", "property": "magnetic ground state among collinear orders", "method": {"name": "r²SCAN", "program": "dft", "known_error": "On compounds whose moments are Gd's in our tests, it told rightly whether a magnet has a net moment or is an antiferromagnet in 74 of 88, and gave a net moment to 14 of the 68 antiferromagnets. Its competing phases and elements may have used any of our builds. Put on one zero, their energies agreed within 0.13 meV per atom in nine of ten, but about one magnetic run in fifty ended in another state."}, "notes": ["The moments are spins alone, and a site's is that within a sphere whose radius is about 0.4 of its atom's shortest bond.", "A label such as Gd1 counts that element's sites, in the structure's order.", "The values with spin–orbit coupling rest on a further run, with no atom moved and the spins started along c. All the others leave it out.", "The gap in r²SCAN is typically 20 to 30% too narrow, by our tests.", "With spin–orbit coupling a gap in r²SCAN is usually too narrow, so it needn't be nearer the real one than the gap without."], "caution": "Some of these results are doubtful; see the notes after them.", "structure": {"cell": {"a": 12.627, "b": 5.599, "c": 10.915, "beta": 93.04}, "sites": [["Gd", "2a", 0, 0, 0], ["Gd", "4i", 0.2938, 0, 0.0921], ["Gd", "4i", 0.3905, 0, 0.7938], ["Te", "4i", 0.0781, 0, 0.7021], ["I", "2d", 0, 0.5, 0.5], ["I", "4i", 0.1897, 0, 0.3624], ["O", "4i", 0.2154, 0, 0.7693], ["O", "8j", 0.0404, 0.2442, 0.8137], ["O", "8j", 0.1471, 0.2506, 0.0515]], "relaxed_in": "r²SCAN", "starting_structure": "a guess, made by putting other elements into another crystal's structure, and relaxing or resizing it with learned potentials"}, "values": {"magnetic_order": "antiferromagnetic", "kind_of_order_is_decided_in_this_method": false, "net_moment_μB_per_formula_unit": 0.0, "site_moments_μB": {"Gd1": [6.88, -6.88], "Gd2": [6.85, -6.85], "Gd3": [6.83, -6.83]}, "with_spin_orbit": {"sizes_of_spin_moments_μB": {"Gd": 6.82}}, "without_it_on_the_same_k_points": {"sizes_of_spin_moments_μB": {"Gd": 6.85}}, "list_of_orders": [{"order": "the ground state's order (spins opposed in all of the Gd2–Gd3 pairs at 3.54 Å, all of the Gd2–Gd2 pairs at 3.59 Å, all of the Gd1–Gd2 pairs at 3.79 Å and all of the Gd3–Gd3 pairs at 7.12 Å)", "energy_meV_per_magnetic_atom": -3.0}, {"order": "spins opposed in all of the Gd2–Gd3 pairs at 3.54 Å, all of the Gd2–Gd2 pairs at 3.59 Å, all of the Gd1–Gd2 pairs at 3.79 Å and none of the Gd3–Gd3 pairs at 7.12 Å", "energy_meV_per_magnetic_atom": -3.0}, {"order": "spins opposed in all of the Gd2–Gd3 pairs at 3.54 Å, half of the Gd2–Gd2 pairs at 3.59 Å, all of the Gd1–Gd2 pairs at 3.79 Å and all of the Gd3–Gd3 pairs at 7.12 Å", "energy_meV_per_magnetic_atom": -2.8}, {"order": "parallel spins", "energy_meV_per_magnetic_atom": 0}]}, "ground_state": {"method": "r²SCAN", "program": "dft", "energy_above_hull_meV_per_atom": 0}, "notes_on_the_results": {"notes": ["By their coarse meshes of k-points, the list's energies can be several meV off.", "The magnetic order is undecided, since the lowest states are too close to rank with confidence. One of them has a net moment of 7.0 μB per formula unit, and the values are for another. Spins are opposed in all of the Gd2–Gd3 pairs at 3.54 Å and in all of the Gd2–Gd2 pairs at 3.59 Å. The pairs that I bridges at over 140° are Gd–I–Gd at 7.12 Å (180°), all opposed.", "This is the lowest state found from 30 collinear starts. The list's distances and energies, per Gd, are from rougher runs with fewer k-points, on the structure relaxed from parallel spins. With the full k-points, and relaxed only where that promised a gain, this state lies 3.0 meV per Gd below parallel spins. Relaxing this order promised next to no gain, so its structure is the one to which the parallel start relaxed. The list leaves out further states, from −2.8 up.", "The ground state's band edges weren't searched for again with spin–orbit coupling, so its gap with that may be too wide."]}}